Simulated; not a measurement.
{"formula": "La3RuAl3Sn2", "space_group": "P-62m", "property": "Bader charges", "method": {"name": "r²SCAN, with Bader's analysis of the density", "program": "our DFT code", "known_error": "In our tests on over 100 crystals, our DFT code's and VASP's mean charges of an element differed by 0.01 e in the median, and by about 0.3 e at most, in perchlorates, where our DFT code's match a calculation with all the electrons."}, "notes": ["A Bader charge is not an oxidation state: in a salt it's usually smaller, and in an alloy it also counts how the atoms share the space.", "Our own script averages the atoms' charges, and gives any maximum of the density on a bond between two like atoms of a non-metal or metalloid to those atoms.", "Electrons between the atoms, as in an electride, count as an atom's unless the density has a maximum there.", "The values leave out spin–orbit coupling."], "structure": {"cell": {"a": 7.513, "c": 4.572}, "sites": [["La", "3f", 0.3889, 0, 0], ["Ru", "1a", 0, 0, 0], ["Al", "3g", 0.7902, 0, 0.5], ["Sn", "2d", "1/3", "2/3", 0.5]], "relaxed_in": "r²SCAN", "starting_structure": "a guess, made by putting other elements into a known structure and scaling its cell"}, "values": {"mean_charges_e": {"La": 1.35, "Ru": -2.21, "Al": 0.44, "Sn": -1.57}, "mean_basin_volumes_Å3": {"La": 23.5, "Ru": 29.4, "Al": 17.6, "Sn": 35.4}}, "ground_state": {"method": "r²SCAN", "program": "our DFT code", "energy_above_hull_meV_per_atom": 113, "magnetic_order": "none"}, "run_times": {"this_property": ["Our DFT code, r²SCAN single point with Bader charges (9 atoms, 539 k-points): 47 s on 4 vCPUs (AMD EPYC)."]}}